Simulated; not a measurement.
{"formula": "MoNi2Rh", "space_group": "Pnma", "property": "orbital make-up of the electronic states", "method": {"name": "r²SCAN, with Löwdin's projections of the states", "program": "our DFT code", "known_error": "In our tests on 61 crystals, our DFT code and VASP agreed within 0.05 eV on a centre and 1 point on a share nine times in ten, but another choice of orbitals often changes a share by 10 to 60% of itself, and typically moves a centre by 0.1 eV, or by 0.3 for an early metal's d and 0.7 for a metal's p."}, "notes": ["Our DFT code projects the states on free atoms' orbitals, made orthogonal by Löwdin's method, and our own script averages over energy, so counts and shares are approximate.", "A shell's centre is the mean energy of the middle 80% of its filled states, over all its element's atoms, and its marks are the means around their 10% and 90% points. Its count includes its share of the bonds, so a formally empty shell has one too.", "Energies are from the Fermi level, and states are counted down to −12 eV, or −17 for Mo 4d. A shell may have gaps between its marks, so its centre is a mean and needn't be a level. Weight in a distant band can pull a mark far out, and the centre too.", "Densities of states are of both spins, and are converged to about 5%, except beside narrow peaks and in dips. Those at the Fermi level are averaged over about 0.1 eV, so beside a steep edge they take in its tail.", "The rest of the states lies in shells that aren't named, such as most elements' outer s, or in no orbital, as between the atoms. Most metals' empty p shells aren't projected on, so their neighbours' counts and shares take in part of that weight."], "values": {"filled_shells": {"Mo 4d": {"electrons_per_atom": 5.2, "centre_eV": -3.35, "lower_mark_eV": -5.6, "upper_mark_eV": -0.9}, "Ni 3d": {"electrons_per_atom": 8.8, "centre_eV": -2.2, "lower_mark_eV": -4.2, "upper_mark_eV": -0.7}, "Rh 4d": {"electrons_per_atom": 8.2, "centre_eV": -3.38, "lower_mark_eV": -5.4, "upper_mark_eV": -1.0}}, "states_at_the_fermi_level_per_eV_per_atom": 0.68, "mean_states_per_eV_per_atom_in_ranges_from_the_fermi_level": {"−1.5 to 0 eV": 1.29, "−0.3 to 0 eV": 0.79, "0 to 0.3 eV": 0.66, "0 to 1.5 eV": 0.87}, "shares_at_the_fermi_level_percent": {"Ni 3d": 42, "Mo 4d": 29, "Rh 4d": 19, "the rest": 10}, "states_at_the_fermi_level_per_eV_per_atom_of_its_element": {"Mo 4d": 0.77, "Ni 3d": 0.57, "Rh 4d": 0.51}}, "structure": {"cell": {"a": 9.137, "b": 4.211, "c": 5.171}, "sites": [["Mo", "4c", 0.0771, 0.25, 0.2457], ["Ni", "4c", 0.0821, 0.25, 0.7583], ["Ni", "4c", 0.3364, 0.25, 0.4973], ["Rh", "4c", 0.3311, 0.25, 0.9996]], "relaxed_in": "r²SCAN", "starting_structure": "a guess, made by putting other elements into another crystal's structure, and relaxing or resizing it with learned potentials"}, "ground_state": {"method": "r²SCAN", "program": "our DFT code", "energy_above_hull_meV_per_atom": 0, "magnetic_order": "none"}, "notes_on_the_results": {"notes": ["Within 1.5 eV of the Fermi level the density of states, per eV and atom and averaged over about 0.1 eV, is highest (2.08) at −1.35 eV. It stays above half of that from −2.98 to −0.48 eV, which reaches beyond those 1.5 eV. Within 1.5 eV of the Fermi level it is lowest (0.61) at +0.10 eV."]}, "run_times": {"this_property": ["Our DFT code, r²SCAN single point with density of states (16 atoms, 252 k-points, 1,664-point k-mesh for the density of states): 59 s on 16 vCPUs (AMD EPYC)."]}}